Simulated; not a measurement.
{"reaction": "PtH2(MeCp)(CH3) + H2 → PtH3(MeCp) + CH4", "what": "Hydrogenolysis in the gas: one H of H2 takes the place of CH3 on Pt, and that leaves with the other.", "abbreviations": {"MeCp": "methylcyclopentadienyl, C6H7"}, "about": "One reaction of two uncharged molecules in the gas. The first is a precursor for atomic layer or chemical vapour deposition, a fragment of one or the product of its earlier exchanges, and the other a co-reactant, etchant, by-product or radical that it may meet. Such reactions run where doses overlap, and are only analogues of those on a surface. The reaction was listed by rule, so the same pair may react faster in another way, and its molecules may never have been made. Each is taken as a monomer, though some, such as BH3 and many of Al's, dimerise. Formulas show which atoms are joined, and no multiple bonds.", "method": {"program": "PySCF 2.15.1, in Gaussian basis sets with density fitting. Elements beyond Kr have scalar-relativistic core potentials, and lighter ones no relativity.", "search": "The learned potential OrbMol-v2 searched each molecule's shapes, conformers and spins. It sought the path from random guesses with the bonds half made, and by drawing the free molecules together, and followed each saddle down on both sides. Isomers of one complex are taken to interconvert freely.", "structures": "The lowest few forms of each molecule and the lowest path's saddles were relaxed in ωB97X-D3(BJ), in def2-TZVP with def2-SVP on C and H. So were that path's intermediates, and the reactants' complex and the deepest one where the potential binds them by over 34 kJ/mol, in one whole spin. That functional also gave the harmonic vibrations (by finite differences), the dipoles, the Mayer bond orders and the Hirshfeld charges, whose free atoms are spherical, spin-restricted Hartree–Fock ones.", "energies": "Single points on those structures in def2-TZVPD, with no counterpoise correction. ωB97M-V is the main method, and each molecule has the spin that is lowest in it. Open shells are unrestricted, and so is a singlet saddle, pair's complex or molecule with a partly filled d shell, where ωB97X-D3(BJ) finds that lower. Those states were tested for stability only in that functional, from which the others start. The d⁰ molecules of Cr, Ru and Os were tested too, unless a doubt says otherwise, but are taken as open shells only where all four functionals prefer that by 8 kJ/mol or more, since exact exchange favours it. Other singlet molecules are restricted and untested. r²SCAN has no exact exchange, and usually puts barriers too low. Spin–orbit coupling is left out, but for the levels of free O, OH and halogen atoms, which are from separate first-order PBE0 runs in our DFT code.", "CCSD(T)": "On restricted Hartree–Fock orbitals with a frozen core, in def2-TZVPP, plus MP2's change on going to def2-QZVPP. It isn't extrapolated to a complete basis. Transition metals' outer s and p shells, and the d shells of Ga to Br and In to I, are correlated in these valence bases with no counterpoise correction, which overbinds their saddles and complexes (by up to 26 kJ/mol, or 39%, in a few tests in MP2).", "thermal_terms": "Ideal gases at 1 bar, of rigid rotors with unscaled harmonic vibrations, each in one conformer. The entropy of modes under about 100 cm⁻¹ is damped by Grimme's formula. All the methods share these terms.", "rates": "Transition-state theory from the free reactants over each saddle, with Eckart's tunnelling. That is in series with their meeting, as hard spheres 5 Å across, and with the products' parting, by detailed balance with such a meeting (or for a single product, with its falling apart at kT/h). They're forward rates, in the limit of high pressure, with any complex in a steady state. An error of 10 kJ/mol changes one eightfold at 300 °C. The shared entropies' error can be tenfold too, and isn't in the spread."}, "known_errors": ["Against measurements on small molecules, ωB97M-V missed three of our five marks. Its reaction enthalpies are off by 7 kJ/mol on average (8%) in 27 cases with no transition metal, which passed, and by 20 (24%) in 14 with one, which missed. Its 16 rates of abstraction are off threefold on average, which passed. Its 12 other rates are off twentyfold, and their changes between like cases by 106%, which missed. The worst are its only two of transition metals: Ti(NMe2)4 with NH3 is ten million times too slow, for no known reason, and Fe(CO)4 with H2, which changes spin, 20,000 times too fast. Its 20 activation energies are off by 7 kJ/mol (42%), which missed. In that order CCSD(T), which lacks that Ti case, is off by 6%, 16%, elevenfold, eightfold and 21%. Four more cases have no calculated rate. Nearly all the rates are of silanes and germanes, and none is of Mo, W, Ru, Rh or Ir, nor of an exchange between centres, a silylation, an addition to an oxo or a transfer of O.", "In 47 random cases with a rate, most of them small, a separate search from other random starts gave one over ten times higher in 1 (2%), by 300,000 times, and over ten times lower in 2.", "DFT refines only the potential's lowest saddle for a stage, unless that fails. "], "molecules": {"PtH2(MeCp)(CH3)": {"spin": "singlet", "reacting_bonds": ["Pt–C 2.06 Å, order 0.91"], "charges_e": ["Pt +0.34"], "dipole_D": 2.11, "symmetry_number": 1}, "H2": {"spin": "singlet", "reacting_bonds": ["H–H 0.76 Å, order 1.00"], "dipole_D": 0.0, "symmetry_number": 2}, "PtH3(MeCp)": {"spin": "singlet", "reacting_bonds": ["Pt–H 1.55 Å, order 0.88"], "charges_e": ["Pt +0.25"], "dipole_D": 2.4, "symmetry_number": 1}, "CH4": {"spin": "singlet", "reacting_bonds": ["H–C 1.10 Å, order 1.00"], "dipole_D": 0.0, "symmetry_number": 12}}, "reaction_enthalpy_at_298_K_kJ_mol": {"ωB97M-V": -82.5, "PW6B95-D3(BJ)": -80.1, "PBE0-D3(BJ)": -81.6, "r²SCAN-D4": -78.5, "CCSD(T)": -77.5, "range": "5.0 kJ/mol, 6% of their mean size", "signs": "agree"}, "of_which_zero_point_kJ_mol": 14.6, "reaction_entropy_at_298_K_J_mol_K": 22.4, "ωB97M-V_reaction_free_energy_at_1_bar_kJ_mol": {"100 °C": -91.1, "200 °C": -93.2, "300 °C": -95.0, "400 °C": -96.6}, "paths": [{"whole_spin": "singlet", "tries": 160, "path": "The lowest found. A lower one may exist.", "stages": [{"saddle_between": "the reactants' complex and the products' complex, by descents on the potential, whose saddle is like this one", "imaginary_mode_cm-1": "920i", "enthalpy_over_the_free_reactants_at_298_K_kJ_mol": {"ωB97M-V": 191.0, "PW6B95-D3(BJ)": 190.8, "PBE0-D3(BJ)": 168.6, "r²SCAN-D4": 162.1, "CCSD(T)": 189.0, "range": "28.9 kJ/mol, 16% of their mean size", "signs": "agree"}, "of_which_zero_point_kJ_mol": 6.2, "entropy_at_298_K_J_mol_K": -111.3, "parting": ["Pt–C 2.24 Å, order 0.58", "H–H 1.04 Å, order 0.37"], "forming": ["Pt–H 1.68 Å, order 0.50", "H–C 1.72 Å, order 0.25"], "other_bonds_between_the_two": ["Pt–H 1.66 Å, order 0.37"], "charge_on_the_first_reactants_atoms_e": -0.05, "structure_Å": "Pt 0.00 0.00 0.00; C 1.21 0.66 1.77; H 1.02 0.25 2.78; H 1.05 1.74 1.82; H 2.25 0.44 1.52; C -0.66 4.26 0.50; H -0.33 5.27 0.20; H -1.74 4.18 0.31; H -0.50 4.18 1.59; C 0.12 3.22 -0.24; C -0.39 2.20 -1.03; H -1.43 2.11 -1.35; C 0.72 1.34 -1.47; H 0.73 0.89 -2.47; C 1.93 2.02 -0.97; H 2.95 1.65 -1.12; C 1.57 3.11 -0.23; H 2.24 3.76 0.34; H 0.69 -1.31 -0.37; H -0.90 -0.54 -1.20; H -0.85 -0.96 1.09; H -0.08 -0.47 1.59"}]}], "rates": {"°C": [100, 200, 300, 400], "log10_rate_constant_cm3_per_molecule_and_s": {"ωB97M-V": [-38.7, -33.0, -29.3, -26.6], "PW6B95-D3(BJ)": [-38.7, -33.0, -29.2, -26.6], "PBE0-D3(BJ)": [-35.6, -30.5, -27.2, -24.9], "r²SCAN-D4": [-34.7, -29.8, -26.6, -24.4], "CCSD(T)": [-38.4, -32.8, -29.1, -26.4], "range": [4.0, 3.2, 2.7, 2.2]}, "ωB97M-V_log10_chance_per_collision": [-29.9, -24.3, -20.6, -17.9], "ωB97M-V_limited_at_300_°C_by": "a saddle", "ωB97M-V_tunnelling_factor_at_the_highest_saddle": [1.8, 1.4, 1.3, 1.2]}, "doubts": ["Some of these results are doubtful; see the notes after them."], "notes_on_the_results": {"doubts": ["On the potential the singlet saddle's descent towards the reactants stops in a strained form, about 179 kJ/mol over them. The way between the two wasn't sought, so the barrier may be higher."]}, "run_times": ["search over shapes, conformers and spins, with the learned potential OrbMol-v2, 4 runs (2 to 20 atoms): 9 to 82 s each on 4 vCPUs (Intel Xeon).", "ωB97X-D3(BJ) relaxations and vibrations, and single points in four functionals, in PySCF, 2 runs (17 to 20 atoms): 1,344 to 2,024 s each on 8 vCPUs (AMD EPYC).", "ωB97X-D3(BJ) relaxations and vibrations, and single points in four functionals, in PySCF, 2 runs (2 to 5 atoms): 8 to 15 s each on 4 vCPUs (AMD EPYC).", "search for a reaction's path, with the learned potential OrbMol-v2, 2 runs (22 atoms): 839 to 986 s each on 16 vCPUs (AMD EPYC).", "ωB97X-D3(BJ) saddle search and vibrations, and single points in four functionals, in PySCF (22 atoms): 1,013 s on 8 vCPUs (AMD EPYC).", "CCSD(T) in a triple-zeta basis, and MP2 in that and a quadruple-zeta one, in PySCF, 3 runs (17 to 22 atoms): 3,947 to 5,305 s each on 32 vCPUs (AMD EPYC, Intel Xeon).", "CCSD(T) in a triple-zeta basis, and MP2 in that and a quadruple-zeta one, in PySCF, 2 runs (2 to 5 atoms): 4 to 7 s each on 4 vCPUs (AMD EPYC)."]}